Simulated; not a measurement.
{"reaction": "Rh(NH2)3F3 + NH3 → Rh(NH2)4F2 + HF", "what": "Protolysis in the gas: the NH2 of NH3 takes the place of F on Rh, and that leaves with its H.", "about": "One reaction of two uncharged molecules in the gas. The first is a precursor for atomic layer or chemical vapour deposition, a fragment of one or the product of its earlier exchanges, and the other a co-reactant, etchant, by-product or radical that it may meet. Such reactions run where doses overlap, and are only analogues of those on a surface. The reaction was listed by rule, so the same pair may react faster in another way, and its molecules may never have been made. Each is taken as a monomer, though some, such as BH3 and many of Al's, dimerise. Formulas show which atoms are joined, and no multiple bonds.", "method": {"program": "PySCF 2.15.1, in Gaussian basis sets with density fitting. Elements beyond Kr have scalar-relativistic core potentials, and lighter ones no relativity.", "search": "The learned potential OrbMol-v2 searched each molecule's shapes, conformers and spins. It sought the path from random guesses with the bonds half made, and by drawing the free molecules together, and followed each saddle down on both sides. Isomers of one complex are taken to interconvert freely.", "structures": "The lowest few forms of each molecule and the lowest path's saddles were relaxed in ωB97X-D3(BJ), in def2-TZVP with def2-SVP on C and H. So were that path's intermediates, and the reactants' complex and the deepest one where the potential binds them by over 34 kJ/mol, in one whole spin. That functional also gave the harmonic vibrations (by finite differences), the dipoles, the Mayer bond orders and the Hirshfeld charges, whose free atoms are spherical, spin-restricted Hartree–Fock ones.", "energies": "Single points on those structures in def2-TZVPD, with no counterpoise correction. ωB97M-V is the main method, and each molecule has the spin that is lowest in it. Open shells are unrestricted, and so is a singlet saddle, pair's complex or molecule with a partly filled d shell, where ωB97X-D3(BJ) finds that lower. Those states were tested for stability only in that functional, from which the others start. The d⁰ molecules of Cr, Ru and Os were tested too, unless a doubt says otherwise, but are taken as open shells only where all four functionals prefer that by 8 kJ/mol or more, since exact exchange favours it. Other singlet molecules are restricted and untested. r²SCAN has no exact exchange, and usually puts barriers too low. Spin–orbit coupling is left out, but for the levels of free O, OH and halogen atoms, which are from separate first-order PBE0 runs in our DFT code.", "thermal_terms": "Ideal gases at 1 bar, of rigid rotors with unscaled harmonic vibrations, each in one conformer. The entropy of modes under about 100 cm⁻¹ is damped by Grimme's formula. All the methods share these terms."}, "known_errors": ["Against measurements on small molecules, ωB97M-V missed three of our five marks. Its reaction enthalpies are off by 7 kJ/mol on average (8%) in 27 cases with no transition metal, which passed, and by 20 (24%) in 14 with one, which missed. Its 16 rates of abstraction are off threefold on average, which passed. Its 12 other rates are off twentyfold, and their changes between like cases by 106%, which missed. The worst are its only two of transition metals: Ti(NMe2)4 with NH3 is ten million times too slow, for no known reason, and Fe(CO)4 with H2, which changes spin, 20,000 times too fast. Its 20 activation energies are off by 7 kJ/mol (42%), which missed. In that order CCSD(T), which lacks that Ti case, is off by 6%, 16%, elevenfold, eightfold and 21%. Four more cases have no calculated rate. Nearly all the rates are of silanes and germanes, and none is of Mo, W, Ru, Rh or Ir, nor of an exchange between centres, a silylation, an addition to an oxo or a transfer of O.", "In 47 random cases with a rate, most of them small, a separate search from other random starts gave one over ten times higher in 1 (2%), by 300,000 times, and over ten times lower in 2.", "DFT refines only the potential's lowest saddle for a stage, unless that fails. "], "molecules": {"Rh(NH2)3F3": {"spin": "doublet", "other_spins_over_it_kJ_mol": {"quartet": {"ωB97M-V": 10.3, "PW6B95-D3(BJ)": 13.4, "PBE0-D3(BJ)": 10.4, "r²SCAN-D4": 14.7}}, "reacting_bonds": ["Rh–F 1.95 Å, order 0.70"], "charges_e": ["Rh +0.63"], "dipole_D": 4.03, "symmetry_number": 1}, "NH3": {"spin": "singlet", "reacting_bonds": ["H–N 1.01 Å, order 1.00"], "dipole_D": 1.7, "symmetry_number": 3}, "Rh(NH2)4F2": {"search": "This form is from a further search, which made its ligands change places. It's 3 kJ/mol under the first search's in ωB97M-V, from which the path was sought.", "spin": "doublet", "other_spins_over_it_kJ_mol": {"quartet": {"ωB97M-V": 38.6, "PW6B95-D3(BJ)": 41.8, "PBE0-D3(BJ)": 35.5, "r²SCAN-D4": 23.2}}, "reacting_bonds": ["Rh–N 2.03 Å, order 0.62"], "charges_e": ["Rh +0.66"], "dipole_D": 1.48, "symmetry_number": 1}, "HF": {"spin": "singlet", "reacting_bonds": ["H–F 0.93 Å, order 0.97"], "dipole_D": 1.9, "symmetry_number": 1}}, "reaction_enthalpy_at_298_K_kJ_mol": {"ωB97M-V": 1.8, "PW6B95-D3(BJ)": -10.6, "PBE0-D3(BJ)": -12.6, "r²SCAN-D4": -6.0, "range": "14.4 kJ/mol, of values near zero", "signs": "too near zero to tell"}, "of_which_zero_point_kJ_mol": 1.3, "reaction_entropy_at_298_K_J_mol_K": -24.3, "ωB97M-V_reaction_free_energy_at_1_bar_kJ_mol": {"100 °C": 10.6, "200 °C": 12.5, "300 °C": 14.2, "400 °C": 15.7}, "paths": [{"whole_spin": "doublet", "tries": 444, "path": "The lowest found, which DFT didn't confirm whole, so it has no rate. A lower one may exist.", "stages": [{"no_saddle_in_DFT": "The potential has one between the reactants' complex and the products' complex. DFT converged no saddle from it.", "electronic_energy_of_the_potentials_saddle_over_the_free_reactants_kJ_mol": {"ωB97M-V": 89.0, "PW6B95-D3(BJ)": 81.4, "PBE0-D3(BJ)": 79.8, "r²SCAN-D4": 67.4, "range": "21.6 kJ/mol, 27% of their mean size", "signs": "agree"}}], "lowest_complexes_found": [{"what": "the reactants' complex", "enthalpy_over_the_free_reactants_at_298_K_kJ_mol": {"ωB97M-V": -52.8, "PW6B95-D3(BJ)": -47.9, "PBE0-D3(BJ)": -52.9, "r²SCAN-D4": -49.6, "range": "5.0 kJ/mol, 10% of their mean size", "signs": "agree"}, "entropy_at_298_K_J_mol_K": -134.6, "parting": ["Rh–F 1.96 Å, order 0.63", "H–N 1.02 Å, order 0.98"], "forming": ["Rh–N 3.62 Å, order 0.00", "H–F 2.04 Å, order 0.05"], "other_bonds_between_the_two": ["H–N 1.83 Å, order 0.12"], "charge_on_the_first_reactants_atoms_e": -0.05, "spin_on_them": 1.0}]}], "doubts": ["Some of these results are doubtful; see the notes after them."], "notes_on_the_results": {"doubts": ["Rh(NH2)3F3 mixes spins (⟨S²⟩ is 1.40 in ωB97M-V, for 0.75), so one determinant describes it poorly, and nothing was projected out.", "Rh(NH2)4F2 mixes spins (⟨S²⟩ is 1.18 in ωB97M-V, for 0.75), so one determinant describes it poorly, and nothing was projected out.", "A complex mixes spins (⟨S²⟩ is 1.47 in ωB97M-V, for 0.75), so one determinant describes it poorly, and nothing was projected out.", "On the potential the doublet saddle's descent towards the reactants stops in a strained form, about 86 kJ/mol over them. The way between the two wasn't sought, so the barrier may be higher."]}, "run_times": ["search over shapes, conformers and spins, with the learned potential OrbMol-v2, 4 runs (2 to 15 atoms): 12 to 102 s each on 4 vCPUs (AMD EPYC, Intel Xeon).", "ωB97X-D3(BJ) relaxations and vibrations, and single points in four functionals, in PySCF, 2 runs (13 to 15 atoms): 5,597 to 6,548 s each on 8 vCPUs (AMD EPYC).", "ωB97X-D3(BJ) relaxations and vibrations, and single points in four functionals, in PySCF, 2 runs (2 to 4 atoms): 10 to 16 s each on 4 vCPUs (AMD EPYC).", "search for a reaction's path, with the learned potential OrbMol-v2, 2 runs (17 atoms): 695 to 882 s each on 16 vCPUs (AMD EPYC, Intel Xeon).", "ωB97X-D3(BJ) saddle search and vibrations, and single points in four functionals, in PySCF (17 atoms): 8,931 s on 16 vCPUs (AMD EPYC).", "ωB97X-D3(BJ) relaxation of a complex, its vibrations, and single points in four functionals, in PySCF (17 atoms): 3,654 s on 16 vCPUs (Intel Xeon).", "search for forms with the ligands in other places, with the learned potential OrbMol-v2 (15 atoms): 59 s on 4 vCPUs (AMD EPYC).", "ωB97X-D3(BJ) relaxations and vibrations, and single points in four functionals, in PySCF (15 atoms): 2,023 s on 16 vCPUs (AMD EPYC)."]}